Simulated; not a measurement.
{"material": "I4₁/amd HfSiO₄(101) on P-4m2 Si₃Ge(112) [diamond structure (110)]", "family": "junctions of semiconductors and insulators", "design": {"substrate": "Si3Ge", "film": "HfSiO4", "fit": 1}, "method": "One abrupt interface between two stoichiometric slabs in vacuum, at 0 K, with the film strained to the substrate. Indices are on the axes of each space group's standard setting. Each crystal was relaxed beforehand in r²SCAN+rVV10 in VASP. The learned potential PET-MAD ranked its faces and endings, and with D3 chose the arrangement, and but for magnetic metals and some other magnets set the film's thinning and inner displacements and each slab's far face, which DFT holds as they are. r²SCAN+rVV10 in our DFT code (PAW, 480 eV, dipole correction) relaxed up to 6 Å on each side of the interface, and the same atoms of each slab alone, for up to three pairs of endings. The values are those of the pair with the highest work of separation less the cost of its two cuts, which is the potential's less what the bare slabs gain in DFT. Band edges are those of the unstrained bulk crystals in HSE06, plus any spin–orbit shift from r²SCAN in VASP, lined up by the atoms' potentials in each slab's middle, and followed to the interface along any field there.", "check_against_measurements": {"summary": "The valence offsets were compared with published measurements on 103 pairs, whatever face was measured, and the conduction offsets on 40, many of them derived from measured gaps. They were 0.91 and 0.93 eV off (root mean square). Half of the valence offsets were within 0.38 eV, but 19 missed by over 1 eV, and the worst by 3.9 eV. Sorted afterwards, those with a face that is said to be made neutral by a partly filled plane, or with a warning of a field, did no better than predicting no change, and those with a gap of over 6 eV were about 1.2 eV off. The work and the dipole are unchecked. About a fifth of the library was added after this comparison: most of its magnets, ordered alloys and semimetals, every crystal of over 24 atoms, and those with Pr, Nd or a noble gas.", "properties": {"valence offset": {"bar": "missed, with a mean error in a change of 0.92 eV, against a bar of 0.35 and 1.76 for predicting no change", "least_change_taken_as_resolved": "0.95 eV"}, "conduction offset": {"bar": "missed, with a mean error in a change of 0.70 eV, against a bar of 0.35 and 1.42 for predicting no change", "least_change_taken_as_resolved": "0.95 eV"}}}, "warnings": ["Si₃Ge is a small ordered cell, which stands for a crystal whose mixed atoms are usually disordered. Its gap and band edges may differ from a random one's by a few tenths of an eV.", "Nothing tests how far the two crystals would react in time, or whether this interface could be grown. Other faces, endings or oxygen contents can give very different values."], "caution": "Some of these results are doubtful; see the notes after them.", "substrate": {"formula": "Si3Ge", "space_group": "P-4m2", "lattice_lengths_A": [3.868, 3.868, 5.496], "face": "(112)", "cells_in_the_ending": 1, "outer_planes_before_relaxing": "Si₃Ge, Si₃Ge at 2.0 Å", "on_the_relaxed_bare_face": "each element's outermost atom lies at a depth of 0.0 Å for Ge and 0.3 Å for Si", "hse06_gap_eV": 0.82, "r2scan_rvv10_gap_without_spin_orbit_coupling_eV": 0.47, "spin_orbit_coupling_included": true, "bare_ionisation_energy_eV": 5.23, "bare_electron_affinity_eV": 4.4}, "film": {"formula": "HfSiO4", "space_group": "I4_1/amd", "lattice_lengths_A": [6.557, 6.557, 5.963], "face": "(101)", "cells_in_the_ending": 1, "outer_planes_before_relaxing": "Hf, O₃ at 0.4 Å, SiO at 1.1 Å, SiO at 2.2 Å", "on_the_relaxed_bare_face": "each element's outermost atom lies at a depth of 0.0 Å for O, 0.3 Å for Hf and 0.8 Å for Si", "note": "The lattice lengths are the unstrained crystal's, and the bare levels the strained film's.", "hse06_gap_eV": 7.29, "r2scan_rvv10_gap_without_spin_orbit_coupling_eV": 6.06, "spin_orbit_coupling_included": true, "bare_ionisation_energy_eV": 7.52, "bare_electron_affinity_eV": 0.23}, "fit": "3 cells of HfSiO₄(101) on 2 of Si₃Ge(112), with [1-1-1] along [1-10], in 84.8 Å² and 284 atoms; the film is strained by +0.9% and −3.5% in the plane and +0.8% along its normal", "values": {"valence_offset_eV": -3.07, "conduction_offset_eV": 3.39, "work_of_separation_J_per_m2": 0.92, "shortest_distance_across_A": 1.74, "interface_dipole_eV": -0.78, "alignment": "straddling (type I), with the lower conduction edge in Si₃Ge and the higher valence edge in Si₃Ge"}, "standard_errors": {}, "definitions": {"valence_offset_eV": "The film's valence edge less the substrate's.", "conduction_offset_eV": "The film's conduction edge less the substrate's.", "work_of_separation_J_per_m2": "The energy to part the interface into two relaxed slabs, with the film still strained.", "shortest_distance_across_A": "The shortest distance between an atom of the substrate and one of the film.", "interface_dipole_eV": "How far joining raises the film's levels against the substrate's, from where a common vacuum level puts them."}, "search": ["the learned potential PET-MAD, with D3's dispersion, relaxed 32 placings, and has a work of separation of 0.94 J/m² for this one", "Si₃Ge ends, before relaxing and in one cell of its face, in Si₃Ge, Si₃Ge at 2.0 Å", "HfSiO₄ ends, before relaxing and in one cell of its face, in Hf, O₃ at 0.4 Å, SiO at 1.1 Å, SiO at 2.2 Å", "Si₃Ge's indices are on its ordered cell's axes, and its (112) is the (110) face of its parent diamond structure", "the far face of Si₃Ge, away from the interface, is capped with hydrogen, which the count of atoms includes"], "other_endings": [], "bonding": "shortest distance across 1.74 Å (O–Si, the film's atom first); contacts within 1.17 times their covalent radii and 0.7 Å of both atoms' shortest: O–Si 2.4 per nm² at 1.74–1.78 Å, Hf–Si 3.5 per nm² at 2.74–2.91 Å, Hf–Ge 2.4 per nm² at 3.00–3.25 Å", "structure": {"cell_A": [[5.47, 0.0, 0.0], [0.0, 15.509, 0.0], [0.0, 0.0, 60.48]], "symbols": "Si Ge Si Si Si Ge Si Si Si Ge Si Si Si Ge Si Si Si Ge Si Si Si Ge Si Si Si Ge Si Si Si Ge Si Si Si Ge Si Si Si Ge Si Si Si Ge Si Si Si Ge Si Si H H H H Si Ge Si Si Si Ge Si Si Si Ge Si Si Si Ge Si Si Si Ge Si Si Si Ge Si Si Si Ge Si Si Si Ge Si Si Si Ge Si Si Si Ge Si Si Si Ge Si Si Si Ge Si Si H H H H Hf O O O O Si Si O O O O Hf Hf O O O O Si Si O O O O Hf Hf O O O O Si Si O O O O Hf Hf O O O O Si Si O O O O Hf Hf O O O O Si Si O O O O Hf Hf O O O O Si Si O O O O Hf Hf O O O O Si Si O O O O Hf Hf O O O O Si Si O O O O Hf Hf O O O O Si Si O O O O Hf Hf O O O O Si Si O O O O Hf Hf O O O O Si Si O O O O Hf Hf O O O O Si Si O O O O Hf Hf O O O O Si Si O O O O Hf Hf O O O O Si Si O O O O Hf Hf O O O O Si Si O O O O Hf", "substrate_atoms": 104, "positions_from_the_learned_potential_A": [[1.41, 3.8, 8.64], [2.72, 5.78, 8.65], [2.72, 1.87, 8.67], [1.35, 7.72, 8.67], [4.11, 1.85, 10.56], [0.01, 3.82, 10.57], [5.47, 7.69, 10.58], [4.1, 5.77, 10.59], [1.37, 7.66, 12.49], [2.73, 1.87, 12.51], [2.74, 5.75, 12.51], [1.37, 3.84, 12.53], [4.1, 5.72, 14.43], [0.0, 7.68, 14.45], [0.0, 3.8, 14.45], [4.1, 1.89, 14.46], [1.37, 3.79, 16.36], [2.74, 5.75, 16.38], [2.74, 1.88, 16.38], [1.37, 7.71, 16.4], [4.1, 1.86, 18.3], [0.0, 3.82, 18.32], [0.0, 7.7, 18.32], [4.1, 5.78, 18.34], [1.37, 7.69, 20.24], [2.74, 1.89, 20.26], [2.74, 5.77, 20.26], [1.37, 3.85, 20.28], [4.1, 5.76, 22.18], [0.0, 7.72, 22.2], [0.0, 3.84, 22.2], [4.1, 1.92, 22.22], [1.37, 3.83, 24.12], [2.74, 5.79, 24.14], [2.74, 1.91, 24.14], [1.37, 7.75, 24.16], [4.1, 1.88, 26.11], [0.02, 3.82, 26.07], [5.43, 7.73, 26.07], [4.11, 5.79, 26.1], [1.3, 7.7, 28.01], [2.83, 1.86, 28.18], [2.68, 5.79, 27.98], [1.42, 3.81, 28.02], [4.38, 5.82, 29.55], [0.15, 15.34, 29.8], [0.02, 3.83, 29.88], [4.32, 1.76, 30.19], [0.53, 3.8, 7.43], [3.62, 5.8, 7.41], [3.58, 1.84, 7.44], [0.48, 7.72, 7.46], [1.41, 11.55, 8.64], [2.72, 13.53, 8.65], [2.72, 9.62, 8.67], [1.35, 15.47, 8.67], [4.11, 9.61, 10.56], [0.01, 11.57, 10.57], [5.47, 15.44, 10.58], [4.1, 13.53, 10.59], [1.37, 15.42, 12.49], [2.73, 9.63, 12.51], [2.74, 13.5, 12.51], [1.37, 11.59, 12.53], [4.1, 13.48, 14.43], [0.0, 15.44, 14.45], [0.0, 11.56, 14.45], [4.1, 9.64, 14.46], [1.37, 11.55, 16.36], [2.74, 13.51, 16.38], [2.74, 9.63, 16.38], [1.37, 15.46, 16.4], [4.1, 9.62, 18.3], [0.0, 11.58, 18.32], [5.47, 15.45, 18.32], [4.1, 13.54, 18.34], [1.37, 15.44, 20.24], [2.74, 9.65, 20.26], [2.74, 13.52, 20.26], [1.37, 11.61, 20.28], [4.1, 13.51, 22.18], [0.0, 15.47, 22.2], [0.0, 11.6, 22.2], [4.1, 9.68, 22.22], [1.37, 11.58, 24.12], [2.74, 13.54, 24.14], [2.74, 9.67, 24.14], [1.37, 15.5, 24.16], [4.06, 9.66, 26.06], [0.02, 11.59, 26.15], [5.47, 15.48, 26.05], [4.13, 13.54, 26.07], [1.46, 15.46, 27.88], [2.59, 9.7, 27.96], [2.74, 13.52, 27.94], [1.28, 11.68, 28.24], [3.94, 13.67, 29.92], [0.18, 7.75, 30.13], [5.18, 11.69, 30.16], [4.32, 9.63, 29.5], [0.53, 11.55, 7.43], [3.62, 13.56, 7.41], [3.58, 9.59, 7.44], [0.48, 15.48, 7.46], [0.07, 12.83, 52.81], [1.42, 14.22, 53.07], [4.67, 11.09, 53.05], [1.75, 11.64, 52.53], [3.98, 13.94, 52.16], [4.44, 9.73, 52.25], [1.66, 11.7, 50.96], [0.32, 12.66, 50.79], [4.28, 9.83, 50.58], [2.92, 12.26, 50.13], [1.55, 10.34, 50.12], [4.24, 13.75, 49.81], [3.29, 10.54, 48.78], [4.67, 12.0, 48.4], [0.55, 13.94, 48.41], [3.27, 14.45, 48.14], [1.82, 11.63, 47.64], [0.49, 12.53, 47.6], [3.1, 14.56, 46.54], [3.59, 10.3, 46.5], [0.32, 12.65, 46.0], [0.75, 9.92, 45.73], [3.02, 13.19, 45.69], [2.14, 11.37, 45.39], [4.75, 13.39, 44.31], [2.5, 9.67, 43.97], [3.87, 11.57, 44.0], [1.1, 12.11, 43.7], [3.3, 14.46, 43.2], [3.79, 10.19, 43.16], [0.93, 12.22, 42.1], [5.07, 13.13, 42.06], [3.62, 10.31, 41.56], [2.23, 12.75, 41.28], [0.85, 10.85, 41.25], [3.61, 14.2, 40.95], [2.59, 11.05, 39.86], [3.97, 12.5, 39.53], [5.35, 14.4, 39.56], [4.4, 9.77, 39.25], [1.13, 12.12, 38.75], [5.27, 13.02, 38.71], [4.23, 9.88, 37.65], [2.9, 10.79, 37.61], [5.12, 13.11, 37.09], [0.07, 10.41, 36.86], [2.33, 13.67, 36.81], [1.45, 11.85, 36.48], [4.12, 13.86, 35.43], [1.89, 10.13, 35.13], [3.13, 12.13, 35.06], [0.36, 12.45, 34.63], [4.51, 9.85, 34.43], [3.13, 10.72, 34.27], [0.27, 12.74, 33.03], [4.46, 13.75, 33.06], [3.07, 10.77, 32.69], [1.61, 13.31, 32.39], [0.06, 11.5, 31.87], [4.7, 9.5, 32.34], [3.72, 2.49, 52.81], [5.07, 3.88, 53.07], [2.85, 0.75, 53.05], [5.4, 1.3, 52.53], [2.15, 3.6, 52.16], [2.62, 14.9, 52.25], [5.31, 1.36, 50.96], [3.97, 2.32, 50.79], [2.46, 15.0, 50.58], [1.1, 1.92, 50.13], [5.19, 15.51, 50.12], [2.42, 3.41, 49.81], [1.47, 0.21, 48.78], [2.84, 1.66, 48.4], [4.19, 3.6, 48.41], [1.45, 4.11, 48.14], [0.0, 1.29, 47.64], [4.14, 2.2, 47.6], [1.28, 4.22, 46.54], [1.77, 15.47, 46.5], [3.97, 2.31, 46.0], [4.4, 15.09, 45.73], [1.2, 2.85, 45.69], [0.31, 1.03, 45.39], [2.93, 3.05, 44.31], [0.67, 14.84, 43.97], [2.05, 1.23, 44.0], [4.75, 1.77, 43.7], [1.48, 4.12, 43.2], [1.97, 15.36, 43.16], [4.58, 1.88, 42.1], [3.25, 2.79, 42.06], [1.8, 15.48, 41.56], [0.41, 2.41, 41.28], [4.5, 0.51, 41.25], [1.79, 3.86, 40.95], [0.76, 0.71, 39.86], [2.15, 2.16, 39.53], [3.53, 4.06, 39.56], [2.58, 14.94, 39.25], [4.78, 1.78, 38.75], [3.44, 2.69, 38.71], [2.41, 15.05, 37.65], [1.08, 0.45, 37.61], [3.29, 2.77, 37.1], [3.73, 0.05, 36.86], [0.51, 3.31, 36.84], [5.08, 1.52, 36.48], [2.26, 3.52, 35.45], [0.07, 15.26, 35.1], [1.28, 1.78, 35.08], [3.92, 2.05, 34.7], [2.7, 15.02, 34.39], [1.31, 0.38, 34.28], [3.91, 2.41, 33.1], [2.63, 3.4, 33.12], [1.25, 0.46, 32.69], [5.34, 2.85, 32.66], [3.62, 1.34, 31.76], [2.85, 14.76, 32.25], [1.89, 7.66, 52.81], [3.24, 9.05, 53.07], [1.03, 5.92, 53.05], [3.57, 6.47, 52.53], [0.33, 8.77, 52.16], [0.8, 4.56, 52.25], [3.49, 6.53, 50.96], [2.14, 7.49, 50.79], [0.64, 4.66, 50.58], [4.75, 7.09, 50.13], [3.37, 5.17, 50.12], [0.6, 8.58, 49.81], [5.11, 5.37, 48.78], [1.02, 6.83, 48.4], [2.37, 8.77, 48.41], [5.09, 9.28, 48.14], [3.65, 6.46, 47.64], [2.31, 7.36, 47.6], [4.93, 9.39, 46.54], [5.41, 5.13, 46.5], [2.14, 7.48, 46.0], [2.58, 4.75, 45.73], [4.84, 8.02, 45.69], [3.96, 6.2, 45.39], [1.11, 8.22, 44.31], [4.32, 4.5, 43.97], [0.22, 6.4, 44.0], [2.92, 6.94, 43.7], [5.13, 9.29, 43.2], [0.14, 5.03, 43.16], [2.76, 7.05, 42.1], [1.42, 7.96, 42.06], [5.44, 5.14, 41.56], [4.05, 7.58, 41.28], [2.67, 5.68, 41.25], [5.44, 9.03, 40.95], [4.41, 5.88, 39.86], [0.33, 7.33, 39.53], [1.7, 9.23, 39.56], [0.75, 4.6, 39.25], [2.96, 6.95, 38.75], [1.62, 7.85, 38.71], [0.59, 4.71, 37.65], [4.72, 5.62, 37.61], [1.47, 7.96, 37.11], [1.9, 5.22, 36.88], [4.17, 8.49, 36.83], [3.27, 6.69, 36.5], [0.48, 8.68, 35.45], [3.68, 4.93, 35.16], [4.94, 6.95, 35.07], [2.21, 7.35, 34.77], [0.82, 4.68, 34.49], [4.91, 5.53, 34.31], [2.11, 7.51, 33.14], [0.84, 8.56, 33.18], [4.79, 5.53, 32.73], [3.43, 8.1, 32.47], [1.89, 6.2, 32.26], [1.04, 4.44, 32.36]], "relaxed_positions_A": [[1.41, 3.8, 8.64], [2.72, 5.78, 8.65], [2.72, 1.87, 8.67], [1.35, 7.72, 8.67], [4.11, 1.85, 10.56], [0.01, 3.82, 10.57], [5.47, 7.69, 10.58], [4.1, 5.77, 10.59], [1.37, 7.66, 12.49], [2.73, 1.87, 12.51], [2.74, 5.75, 12.51], [1.37, 3.84, 12.53], [4.1, 5.72, 14.43], [0.0, 7.68, 14.45], [0.0, 3.8, 14.45], [4.1, 1.89, 14.46], [1.37, 3.79, 16.36], [2.74, 5.75, 16.38], [2.74, 1.88, 16.38], [1.37, 7.71, 16.4], [4.1, 1.86, 18.3], [0.0, 3.82, 18.32], [0.0, 7.7, 18.32], [4.1, 5.78, 18.34], [1.37, 7.69, 20.24], [2.74, 1.89, 20.26], [2.74, 5.77, 20.26], [1.37, 3.85, 20.28], [4.1, 5.76, 22.18], [0.0, 7.72, 22.2], [0.0, 3.84, 22.2], [4.1, 1.92, 22.22], [1.37, 3.83, 24.12], [2.74, 5.79, 24.14], [2.74, 1.91, 24.14], [1.37, 7.75, 24.16], [4.09, 1.88, 26.11], [0.04, 3.8, 26.09], [5.45, 7.74, 26.08], [4.13, 5.78, 26.12], [1.33, 7.72, 28.01], [2.87, 1.81, 28.2], [2.66, 5.78, 28.0], [1.44, 3.76, 28.03], [4.41, 5.79, 29.51], [0.44, 15.31, 30.03], [0.04, 3.79, 29.9], [4.4, 1.67, 30.18], [0.53, 3.8, 7.43], [3.62, 5.8, 7.41], [3.58, 1.84, 7.44], [0.48, 7.72, 7.46], [1.41, 11.55, 8.64], [2.72, 13.53, 8.65], [2.72, 9.62, 8.67], [1.35, 15.47, 8.67], [4.11, 9.61, 10.56], [0.01, 11.57, 10.57], [5.47, 15.44, 10.58], [4.1, 13.53, 10.59], [1.37, 15.42, 12.49], [2.73, 9.63, 12.51], [2.74, 13.5, 12.51], [1.37, 11.59, 12.53], [4.1, 13.48, 14.43], [0.0, 15.44, 14.45], [0.0, 11.56, 14.45], [4.1, 9.64, 14.46], [1.37, 11.55, 16.36], [2.74, 13.51, 16.38], [2.74, 9.63, 16.38], [1.37, 15.46, 16.4], [4.1, 9.62, 18.3], [0.0, 11.58, 18.32], [5.47, 15.45, 18.32], [4.1, 13.54, 18.34], [1.37, 15.44, 20.24], [2.74, 9.65, 20.26], [2.74, 13.52, 20.26], [1.37, 11.61, 20.28], [4.1, 13.51, 22.18], [0.0, 15.47, 22.2], [0.0, 11.6, 22.2], [4.1, 9.68, 22.22], [1.37, 11.58, 24.12], [2.74, 13.54, 24.14], [2.74, 9.67, 24.14], [1.37, 15.5, 24.16], [4.09, 9.67, 26.04], [0.01, 11.6, 26.14], [5.46, 15.48, 26.04], [4.1, 13.53, 26.07], [1.4, 15.45, 27.89], [2.65, 9.73, 27.96], [2.74, 13.55, 27.98], [1.25, 11.66, 28.24], [4.02, 13.77, 29.9], [0.22, 7.7, 30.16], [5.12, 11.75, 30.21], [4.44, 9.64, 29.45], [0.53, 11.55, 7.43], [3.62, 13.56, 7.41], [3.58, 9.59, 7.44], [0.48, 15.48, 7.46], [0.09, 12.86, 52.82], [1.44, 14.25, 53.07], [4.69, 11.12, 53.06], [1.76, 11.67, 52.53], [3.99, 13.98, 52.16], [4.46, 9.76, 52.26], [1.68, 11.73, 50.97], [0.33, 12.69, 50.8], [4.3, 9.87, 50.58], [2.94, 12.29, 50.14], [1.56, 10.37, 50.13], [4.26, 13.78, 49.82], [3.31, 10.58, 48.79], [4.68, 12.03, 48.41], [0.56, 13.97, 48.41], [3.29, 14.48, 48.15], [1.84, 11.66, 47.65], [0.5, 12.57, 47.61], [3.12, 14.59, 46.55], [3.61, 10.33, 46.51], [0.33, 12.68, 46.01], [0.77, 9.95, 45.74], [3.03, 13.22, 45.7], [2.15, 11.4, 45.4], [4.77, 13.42, 44.31], [2.51, 9.7, 43.98], [3.89, 11.6, 44.01], [1.12, 12.14, 43.7], [3.32, 14.49, 43.2], [3.81, 10.23, 43.16], [0.95, 12.25, 42.1], [5.09, 13.16, 42.06], [3.64, 10.34, 41.56], [2.25, 12.78, 41.29], [0.87, 10.88, 41.25], [3.63, 14.23, 40.95], [2.6, 11.08, 39.87], [3.99, 12.53, 39.53], [5.37, 14.43, 39.56], [4.42, 9.8, 39.26], [1.15, 12.15, 38.76], [5.28, 13.06, 38.72], [4.25, 9.91, 37.66], [2.92, 10.82, 37.62], [5.13, 13.15, 37.1], [0.09, 10.44, 36.86], [2.35, 13.69, 36.82], [1.46, 11.89, 36.47], [4.12, 13.9, 35.43], [1.9, 10.16, 35.13], [3.14, 12.16, 35.06], [0.35, 12.47, 34.65], [4.52, 9.87, 34.42], [3.14, 10.75, 34.27], [0.26, 12.79, 33.05], [4.45, 13.79, 33.06], [3.09, 10.79, 32.68], [1.64, 13.3, 32.46], [0.05, 11.54, 31.88], [4.72, 9.53, 32.34], [3.73, 2.52, 52.82], [5.08, 3.91, 53.07], [2.87, 0.78, 53.06], [5.41, 1.33, 52.53], [2.17, 3.64, 52.16], [2.64, 14.93, 52.26], [5.33, 1.39, 50.97], [3.98, 2.35, 50.8], [2.48, 15.04, 50.58], [1.11, 1.95, 50.14], [5.21, 15.54, 50.13], [2.44, 3.44, 49.82], [1.48, 0.24, 48.79], [2.86, 1.69, 48.41], [4.21, 3.63, 48.41], [1.46, 4.14, 48.15], [0.02, 1.32, 47.65], [4.15, 2.23, 47.61], [1.29, 4.25, 46.55], [1.78, 15.5, 46.51], [3.98, 2.34, 46.01], [4.41, 15.12, 45.74], [1.21, 2.88, 45.7], [0.33, 1.06, 45.4], [2.95, 3.08, 44.31], [0.69, 14.87, 43.98], [2.06, 1.26, 44.01], [4.76, 1.8, 43.7], [1.5, 4.15, 43.2], [1.98, 15.4, 43.16], [4.6, 1.91, 42.1], [3.26, 2.82, 42.06], [1.81, 15.51, 41.56], [0.42, 2.44, 41.29], [4.51, 0.54, 41.25], [1.81, 3.89, 40.95], [0.78, 0.74, 39.87], [2.17, 2.19, 39.53], [3.54, 4.09, 39.56], [2.59, 14.97, 39.26], [4.8, 1.81, 38.76], [3.46, 2.72, 38.72], [2.43, 15.08, 37.66], [1.09, 0.48, 37.62], [3.31, 2.81, 37.11], [3.74, 0.08, 36.87], [0.53, 3.34, 36.85], [5.1, 1.55, 36.48], [2.28, 3.56, 35.46], [0.1, 15.28, 35.14], [1.31, 1.8, 35.13], [3.96, 2.07, 34.7], [2.72, 15.05, 34.4], [1.34, 0.41, 34.32], [3.93, 2.42, 33.1], [2.65, 3.42, 33.12], [1.25, 0.52, 32.74], [5.35, 2.9, 32.66], [3.65, 1.35, 31.76], [2.8, 14.8, 32.21], [1.91, 7.69, 52.82], [3.26, 9.08, 53.07], [1.04, 5.95, 53.06], [3.59, 6.5, 52.53], [0.34, 8.81, 52.16], [0.81, 4.59, 52.26], [3.5, 6.56, 50.97], [2.16, 7.52, 50.8], [0.65, 4.7, 50.58], [4.76, 7.12, 50.14], [3.39, 5.2, 50.13], [0.61, 8.61, 49.82], [5.13, 5.41, 48.79], [1.03, 6.86, 48.41], [2.38, 8.8, 48.41], [5.11, 9.31, 48.15], [3.66, 6.49, 47.65], [2.33, 7.4, 47.61], [4.94, 9.42, 46.55], [5.43, 5.16, 46.51], [2.16, 7.51, 46.01], [2.59, 4.78, 45.74], [4.86, 8.05, 45.7], [3.98, 6.23, 45.4], [1.12, 8.25, 44.31], [4.33, 4.53, 43.98], [0.24, 6.43, 44.01], [2.94, 6.97, 43.7], [5.14, 9.32, 43.2], [0.16, 5.06, 43.16], [2.77, 7.08, 42.1], [1.44, 7.99, 42.06], [5.46, 5.17, 41.56], [4.07, 7.61, 41.29], [2.69, 5.71, 41.25], [5.45, 9.06, 40.95], [4.42, 5.91, 39.87], [0.34, 7.36, 39.53], [1.72, 9.26, 39.56], [0.77, 4.63, 39.26], [2.97, 6.98, 38.76], [1.64, 7.89, 38.72], [0.6, 4.74, 37.66], [4.74, 5.65, 37.62], [1.49, 7.99, 37.12], [1.92, 5.26, 36.89], [4.19, 8.52, 36.84], [3.29, 6.72, 36.5], [0.5, 8.71, 35.46], [3.71, 4.97, 35.17], [4.98, 6.98, 35.08], [2.25, 7.39, 34.77], [0.84, 4.7, 34.5], [4.94, 5.55, 34.31], [2.13, 7.54, 33.14], [0.85, 8.58, 33.19], [4.83, 5.56, 32.73], [3.42, 8.15, 32.43], [1.93, 6.21, 32.28], [1.07, 4.45, 32.34]], "largest_force_eV_per_A": 0.057}, "notes_on_the_results": {"warnings": ["Alone, the slab of Si₃Ge has states deep in its gap, as a face that isn't fully reconstructed does. Its bare levels, the dipole and the work may therefore be far from a real surface's, and so may the line-up where the crystals hardly bond.", "In the slab of HfSiO₄, the elements' potentials have shifted from the bulk's by amounts that differ by 0.26 eV, and their mean places its edges."]}, "run_times": ["structure search with the learned potential PET-MAD and D3 (284 atoms): 1,047 s on 16 vCPUs (AMD EPYC).", "r²SCAN+rVV10 potentials and edges of a bulk crystal in our DFT code, 2 runs (4 to 12 atoms): 4 to 7 s each on 16 vCPUs (AMD EPYC).", "HSE06 band edges of a bulk crystal in our DFT code, 2 runs (4 to 12 atoms): 7 to 29 s each on 16 vCPUs (AMD EPYC, Intel Xeon).", "r²SCAN+rVV10 relaxation of a slab in our DFT code, 3 runs (104 to 284 atoms): 247 to 3,299 s each on 16 vCPUs (AMD EPYC, Intel Xeon).", "r²SCAN+rVV10 single point of a slab in our DFT code, 3 runs (104 to 284 atoms): 55 to 497 s each on 16 vCPUs (AMD EPYC)."]}